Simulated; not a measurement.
{"film": "amorphous In–Zn oxide (In:Zn = 1:1)", "defect": "one added O", "series": "Added O atoms in amorphous In–Zn oxide (In:Zn = 1:1), from site to site", "method": "Plane-wave PAW DFT in our DFT code, at the one k-point (¼, ¼, ¼) and at the film's own fixed lattice. r²SCAN found the structures, with the middle of a smooth cutoff at 330 eV in the searches and then at 540 eV. HSE06, DD-PBE0 and HISS are single points at those structures, at 510 eV. DD-PBE0 has 1/ε∞ = 0.248 of exact exchange, by the film's calculated ε∞, and HISS is a double range-separated hybrid. An even number of electrons was relaxed without spin, and then tested for a lower magnetic state in r²SCAN, but in the hybrids only at a peroxide's saddles with a narrow gap. \"HSE06, relaxed\" is no single point, but has each structure converged again in HSE06. At each charge DFT relaxed starting structures about the site. Where a first round of those gave a form of the wanted sort, with an even number of electrons, a learned potential proposed more. The lowest form of that sort was taken, which needn't be the lowest in the cell. Where hops were searched, it then settled, step by step, into any lower minimum that it reaches with its charge kept, either over less than 0.2 eV or, if that minimum is no hop away, by a way no higher than its lowest hop. The film wasn't annealed about it. At −2 the added O is an oxide ion like the rest, and is taken to be the one that is left over when all O are matched to the perfect film's sites by the least movement. At 0 two O are bonded, as a peroxide. The first starts lay within about 3.5 Å of the chosen O, and were followed wherever they relaxed to. The charge −1, which has one hole within 4.2 Å of the added O, was searched from their forms. A single hole counts as trapped if two atoms have at least 0.45 of its spin in r²SCAN, by Hirshfeld's moments. r²SCAN tends to spread a hole, and to distort the film too little about it. It may find none where a hybrid would, and the hybrids' single points may bind one too weakly. That, or a missed form, would make the correlation energy U too low. So a hole was also relaxed in HSE06 directly, with the metals pushed back from one O near the defect, and the spin set there. It began from r²SCAN's lowest minimum, or from the form with no hole, and r²SCAN's starts may include its result. In \"HSE06, relaxed\", levels and comparisons between sites take the lower of the two forms, unless that hole went over 4.2 Å away. Where it's over 0.1 eV the lower, those comparisons leave out the other methods' values that involve this charge, as a film's means always do. They leave out those values in every method where HSE06's hole didn't stay at the defect, and r²SCAN's lies over 0.2 eV above one that spread or went elsewhere. A hop moves the defect by over 1.5 Å, or changes which anions are bonded to each other. It keeps its charge all the way, and in r²SCAN has a barrier back of at least 0.15 eV. Ways on which the charge leaves for a band weren't aimed at, and don't count. An oxide ion often moves by pushing on the next, so any O within 3 Å of it may make that move. But where the spare's own place moves no more than 1.5 Å, it's called a rearrangement, and isn't ranked among the ion's hops. A peroxide's paths were searched without spin, so a lower one on which its two holes part would be missed. A hop's barrier is r²SCAN's highest saddle over the start, with no zero-point energy or correction for images. Where it has several, those within 0.1 eV of that one were tested too, and some lower ones, as where its prefactor is large. So was every saddle at which a peroxide's bond is over 1.6 Å long, or shared with a third O, as the hybrids raise those. Its rate adds the waiting time over any of them that lengthens the wait by a quarter or more in some method. An untested one may still be the slowest. A rate is along that one way, and counts no time in any minimum but the start. A hop's end may fall further. A single hop may be undone, so these aren't the activation energies of diffusion. Climbing-image nudged elastic bands (NEBs) ran towards the likeliest neighbouring minima. A saddle was sought at each hump, and any that converged was relaxed down both sides, until saddles, or NEBs with no hump, joined the two ends, or a few rounds had run. The lowest hops found are given, with each sort of end in turn. Rates are from harmonic transition-state theory with quantum modes and no thermal expansion, times Skodje and Truhlar's tunnelling factor for a parabolic barrier. A prefactor is one saddle's rate divided by exp(−barrier/kT), so it includes the zero-point energy, which the barrier leaves out. Every method's rate has r²SCAN's prefactor, in which any other mode within 15 cm⁻¹ of zero counts as 15. The modes are the whole cell's, at the lower cutoff. Structures and charges are r²SCAN's. A way that was still unjoined after a few rounds of NEBs was dropped, unless those put it under every joined hop, in which case more were run. In, Ga and Zn count as bonded to O, F or N within 2.65, 2.35 and 2.5 Å, and to Cl within 0.35 more. Two anions are bonded within 2.1 Å, or 2.3 with Cl. A metal's count of O leaves out an added O₂. Its bond to O is broken or made if it passes that length by 0.15 Å on both sides.", "film's_making": "The film is modelled by 7 cubic, periodic and stoichiometric cells of 162 atoms, with no surface and no hydrogen of their own. A learned potential cooled each from a melt, at 10 K/ps from 1,900 to 700 K, at no pressure. 5 more of this film's cells were dropped for beginning to crystallise. r²SCAN relaxed the cells to zero pressure, though a cube keeps a shear stress of about 1 GPa, and aged them: it put a vacancy (neutral, and +2) or a proton at each O, or a hydride beside each metal atom, relaxed, undid that and relaxed again, and kept any form that was over 0.04 eV lower with no O–O or metal–metal bond. A wider search can still find lower ones. A sputtered or ALD film isn't made so, and its structure may differ.", "known_errors": "At 14 sites of seven such defects in two compositions, r²SCAN's search was repeated with about twice the starts and paths. Two, of F and Cl in an O's place, found lower starts and hadn't ended. Of the others' 14 lowest barriers, eight stayed within 0.05 eV, and six fell, by 3 to 23%, so a lower hop is often missed. Converged again in cells four times as large, in r²SCAN at the lower cutoff, 13 barriers moved by 0.06 eV (root mean square; 4% of their mean), and one of them by about 20%. Another, which moves 26 atoms, didn't converge there. At the same structures, 94 r²SCAN barriers, none of them O₂'s, differed in VASP by 0.05 eV (root mean square; 4% of their mean), and the oxide ion's by 9%. Against the RPA at the same structures, 131 barriers of F, Cl, N₂ and the oxide ion differed by 8% in r²SCAN, 4% in HSE06, 5% in DD-PBE0 and 14% in HISS (root mean squares, over their mean of 1.3 eV). But 31 of a peroxide were on average 5% under the RPA's in r²SCAN, and 28% over it in HSE06, 33% in DD-PBE0 and 55% in HISS. These defects' prefactors weren't tested, and nor was the harmonic approximation.", "lab_check": "We know of no measured barrier or rate that is surely this defect's, so these values are unchecked.", "cell": {"atoms": "In36 Zn36 O90", "side_Å": 12.68, "film's_density_g/cm³": 6.32}, "site": "cell 3, site 139, an O that was chosen at random, apart from its cell's others", "charges": [{"charge": "−2", "start": {"it_is": "an oxide ion", "its_anions": [{"atom": "O", "its_metals_(and_how_many_O_each_has)": "In at 2.06 Å (5 O), In at 2.08 Å (5 O), In at 2.10 Å (5 O)", "Bader_charge_e": -1.25}]}, "other_charges'_lowest_forms,_with_electrons_at_the_conduction_edge": {"0": {"away_Å": 6.8, "over_this_start,_with_that_move_but_no_barrier_eV": {"r²SCAN": 0.69, "HSE06": 0.97, "DD-PBE0": 1.56, "HISS": 1.89, "HSE06, relaxed": 1.02}}, "−1": {"away_Å": 3.9, "over_this_start,_with_that_move_but_no_barrier_eV": {"r²SCAN": 0.39, "HSE06": 1.04, "DD-PBE0": 1.36, "HISS": 1.75, "HSE06, relaxed": 0.9}}}, "search": "22 relaxations at neighbouring places, 16 NEBs and 17 saddles, some of which may be the same", "hops": [{"hop": "the spare oxide ion moves on", "the_spare's_place_moves,_whichever_O_takes_it,_by_Å": 3.58, "saddles_on_the_way": 1, "film's_change": {"furthest_move": "O by 1.68 Å", "move_over_0.5_Å": "5 O and 1 In", "bonds_broken": "4 In–O and 2 Zn–O", "bonds_made": "6 In–O"}, "saddle": {"its_unstable_mode_moves_most": "O", "moving_O's_metals": "In at 2.04 Å (6 O), In at 2.16 Å (6 O)", "atoms_within_3.5_Å_of_the_moving_O_xyz": "O 0.00 0.00 0.00; In -0.89 -1.73 -0.61; In 2.09 0.50 0.18; In 0.18 1.16 -2.41; O -0.17 -0.94 -2.52; In -2.41 1.27 -0.14; O 1.54 2.15 -0.92; O 1.43 0.72 2.31; O -1.14 2.21 1.32; O -2.72 -0.66 0.50; O 2.44 -1.55 0.47; In 1.26 -1.44 2.40; Zn 0.40 3.02 0.51; O -1.58 2.18 -1.73; In -0.49 1.19 3.02; O -0.84 -0.91 3.25", "imaginary_wavenumber_cm⁻¹": 98}, "end": {"it_is": "an oxide ion", "its_anions": [{"atom": "O", "its_metals_(and_how_many_O_each_has)": "In at 2.12 Å (6 O), In at 2.20 Å (7 O), In at 2.22 Å (6 O), In at 2.38 Å (6 O)", "Bader_charge_e": -1.29}]}, "end_over_the_start_eV": {"r²SCAN": 0.32, "HSE06": 0.41, "DD-PBE0": 0.41, "HISS": 0.5, "HSE06, relaxed": 0.37}, "barrier_eV": {"r²SCAN": 0.62, "HSE06": 0.59, "DD-PBE0": 0.59, "HISS": 0.58, "HSE06, relaxed": 0.58}, "barrier's_range_across_methods": {"eV": 0.04, "percent_of_their_mean": 7}, "zero-point_change_eV": -0.01, "rates": {"100 °C": {"prefactor_THz": 20.0, "log10_of_the_rate_per_second": {"r²SCAN": 4.9, "HSE06": 5.3, "DD-PBE0": 5.3, "HISS": 5.5, "HSE06, relaxed": 5.5}, "range_in_decades": 0.6}, "250 °C": {"prefactor_THz": 21.0, "log10_of_the_rate_per_second": {"r²SCAN": 7.3, "HSE06": 7.6, "DD-PBE0": 7.6, "HISS": 7.7, "HSE06, relaxed": 7.8}, "range_in_decades": 0.4}, "400 °C": {"prefactor_THz": 21.0, "log10_of_the_rate_per_second": {"r²SCAN": 8.7, "HSE06": 8.9, "DD-PBE0": 8.9, "HISS": 9.0, "HSE06, relaxed": 9.0}, "range_in_decades": 0.3}}}, {"hop": "the spare oxide ion moves on", "the_spare's_place_moves,_whichever_O_takes_it,_by_Å": 3.74, "saddles_on_the_way": 4, "film's_change": {"furthest_move": "O by 1.76 Å", "move_over_0.5_Å": "4 O, 1 In and 1 Zn", "bonds_broken": "4 In–O and 2 Zn–O", "bonds_made": "4 In–O and 3 Zn–O"}, "saddle": {"its_unstable_mode_moves_most": "Zn", "moving_O's_metals": "In at 2.05 Å (5 O), In at 2.14 Å (6 O), In at 2.20 Å (5 O)", "atoms_within_3.5_Å_of_the_moving_O_xyz": "O 0.00 0.00 0.00; In 2.01 -0.39 -0.02; In -1.56 -0.08 -1.46; In -0.24 0.69 2.07; O -1.01 2.06 -1.31; O -0.97 -1.22 2.27; O 1.92 0.65 1.88; O 1.75 -1.63 -1.67; Zn -0.84 -2.68 1.09; O -3.01 0.01 0.06; O -1.16 2.41 1.48; O -1.38 -2.23 -1.81; In 0.24 3.25 0.21; O 2.35 -2.13 1.15; O -0.27 0.08 -3.42", "imaginary_wavenumber_cm⁻¹": 88}, "end": {"it_is": "an oxide ion", "its_anions": [{"atom": "O", "its_metals_(and_how_many_O_each_has)": "Zn at 2.05 Å (4 O), In at 2.10 Å (5 O), In at 2.19 Å (6 O), In at 2.29 Å (5 O)", "Bader_charge_e": -1.29}]}, "end_over_the_start_eV": {"r²SCAN": 0.22, "HSE06": 0.21, "DD-PBE0": 0.21, "HISS": 0.27, "HSE06, relaxed": 0.2}, "barrier_eV": {"r²SCAN": 0.63, "HSE06": 0.63, "DD-PBE0": 0.63, "HISS": 0.64, "HSE06, relaxed": 0.62}, "barrier's_range_across_methods": {"eV": 0.02, "percent_of_their_mean": 3}, "zero-point_change_eV": -0.02, "rates": {"100 °C": {"prefactor_THz": 8.4, "log10_of_the_rate_per_second": {"r²SCAN": 4.3, "HSE06": 4.4, "DD-PBE0": 4.4, "HISS": 4.3, "HSE06, relaxed": 4.5}, "range_in_decades": 0.3}, "250 °C": {"prefactor_THz": 8.3, "log10_of_the_rate_per_second": {"r²SCAN": 6.8, "HSE06": 6.9, "DD-PBE0": 6.9, "HISS": 6.8, "HSE06, relaxed": 6.9}, "range_in_decades": 0.2}, "400 °C": {"prefactor_THz": 8.3, "log10_of_the_rate_per_second": {"r²SCAN": 8.2, "HSE06": 8.2, "DD-PBE0": 8.2, "HISS": 8.1, "HSE06, relaxed": 8.3}, "range_in_decades": 0.1}}}], "barriers_of_the_other_hops_that_were_found,_in_r²SCAN_at_the_lower_cutoff_eV": [0.76, 0.89, 1.27, 1.27, 1.45, 1.65], "notes": ["r²SCAN's search also met a minimum 0.32 eV under the start, with the defect 3.9 Å away and 10 of the atoms moved by over 0.5 Å.", "In r²SCAN, another charge's lowest form lies under the top of every hop that was found, so it may sooner change its charge. Doing so in place may take more."]}, {"charge": "0", "start": {"it_is": "a peroxide ion", "bonds": ["O–O at 1.499 Å"], "its_anions": [{"atom": "O", "its_metals_(and_how_many_O_each_has)": "Zn at 1.96 Å (4 O), Zn at 2.09 Å (4 O)", "Bader_charge_e": -0.69}, {"atom": "O", "its_metals_(and_how_many_O_each_has)": "Zn at 2.06 Å (5 O), In at 2.13 Å (6 O)", "Bader_charge_e": -0.73}]}, "other_charges'_lowest_forms,_with_electrons_at_the_conduction_edge": {"−1": {"away_Å": 3.0, "over_this_start,_with_that_move_but_no_barrier_eV": {"r²SCAN": -0.3, "HSE06": 0.07, "DD-PBE0": -0.2, "HISS": -0.13, "HSE06, relaxed": -0.12}}, "−2": {"away_Å": 6.8, "over_this_start,_with_that_move_but_no_barrier_eV": {"r²SCAN": -0.69, "HSE06": -0.97, "DD-PBE0": -1.56, "HISS": -1.89, "HSE06, relaxed": -1.02}}}, "search": "36 relaxations at neighbouring places, 23 NEBs and 31 saddles, some of which may be the same", "hops": [{"hop": "the O–O bond passes to another pair of O", "saddles_on_the_way": 3, "film's_change": {"furthest_move": "O by 1.87 Å", "move_over_0.5_Å": "5 O and 3 Zn", "bonds_broken": "6 Zn–O", "bonds_made": "5 Zn–O"}, "saddle": {"its_unstable_mode_moves_most": "O", "bonds": ["O–O at 1.867 Å", "O–O at 1.973 Å"], "its_anions": [{"atom": "O", "its_metals_(and_how_many_O_each_has)": "In at 2.15 Å (6 O), Zn at 2.17 Å (5 O), Zn at 2.24 Å (5 O), In at 2.45 Å (6 O)", "Bader_charge_e": -1.0}, {"atom": "O", "its_metals_(and_how_many_O_each_has)": "Zn at 1.94 Å (4 O), Zn at 1.97 Å (4 O), In at 2.09 Å (6 O)", "Bader_charge_e": -1.07}, {"atom": "O", "its_metals_(and_how_many_O_each_has)": "Zn at 2.03 Å (5 O), In at 2.09 Å (6 O)", "Bader_charge_e": -0.66}], "moving_O's_metals": "Zn at 2.03 Å (5 O), In at 2.09 Å (6 O)", "atoms_within_3.5_Å_of_the_moving_O_xyz": "O 0.00 0.00 0.00; O 1.44 -0.05 1.19; O -1.34 0.01 -1.45; Zn -0.06 -1.71 1.09; In 1.67 0.05 -1.25; Zn -2.61 1.03 -0.40; In 1.71 2.08 1.31; O -1.61 -2.52 0.30; O 2.02 2.22 -0.90; Zn -2.25 -1.73 -1.38; O 1.51 -1.96 -2.04; O -0.65 -1.33 2.96; Zn 0.94 -0.23 3.29; O 1.10 0.66 -3.21", "imaginary_wavenumber_cm⁻¹": 298}, "end": {"it_is": "a peroxide ion", "bonds": ["O–O at 1.482 Å"], "its_anions": [{"atom": "O", "its_metals_(and_how_many_O_each_has)": "Zn at 2.07 Å (5 O), In at 2.13 Å (6 O)", "Bader_charge_e": -0.71}, {"atom": "O", "its_metals_(and_how_many_O_each_has)": "Zn at 1.94 Å (4 O), In at 2.10 Å (6 O)", "Bader_charge_e": -0.68}]}, "end_over_the_start_eV": {"r²SCAN": 0.49, "HSE06": 0.42, "DD-PBE0": 0.42, "HISS": 0.39, "HSE06, relaxed": 0.42}, "barrier_eV": {"r²SCAN": 1.06, "HSE06": 1.39, "DD-PBE0": 1.41, "HISS": 1.71, "HSE06, relaxed": 1.41}, "barrier's_range_across_methods": {"eV": 0.65, "percent_of_their_mean": 47}, "zero-point_change_eV": -0.04, "rates": {"100 °C": {"prefactor_THz": 42.0, "log10_of_the_rate_per_second": {"r²SCAN": -0.7, "HSE06": -5.2, "DD-PBE0": -5.4, "HISS": -9.4, "HSE06, relaxed": -5.4}, "range_in_decades": 8.8}, "250 °C": {"prefactor_THz": 35.0, "log10_of_the_rate_per_second": {"r²SCAN": 3.3, "HSE06": 0.1, "DD-PBE0": 0.0, "HISS": -2.9, "HSE06, relaxed": 0.0}, "range_in_decades": 6.3}, "400 °C": {"prefactor_THz": 32.0, "log10_of_the_rate_per_second": {"r²SCAN": 5.6, "HSE06": 3.1, "DD-PBE0": 3.0, "HISS": 0.7, "HSE06, relaxed": 3.0}, "range_in_decades": 4.9}}}], "barriers_of_the_other_hops_that_were_found,_in_r²SCAN_at_the_lower_cutoff_eV": [1.29, 1.41, 1.41, 1.63, 1.77, 2.39], "notes": ["In r²SCAN, HSE06, DD-PBE0, HISS and relaxed HSE06, another charge's lowest form lies under the top of every hop that was found, so it may sooner change its charge in a film that has free electrons. Doing so in place may take more."]}], "note_on_the_runs": "A run of rough relaxations has up to four, with the time of all and the steps of the longest.", "run_times": ["rough r²SCAN relaxations of a search, in our DFT code, 15 runs (163 atoms): 212 to 1,922 s each on 4 vCPUs (AMD EPYC, Intel Xeon).", "rough r²SCAN bands, with their saddles and descents, in our DFT code, 39 runs (163 atoms): 182 to 6,744 s each on 4 vCPUs (AMD EPYC, AMD EPYC 9755, Intel Xeon).", "r²SCAN saddle search and single point, in our DFT code, 3 runs (163 atoms): 208 to 401 s each on 8 vCPUs (AMD EPYC, AMD EPYC 9755).", "single points in HSE06, DD-PBE0, HISS, with the search for lower states, in our DFT code, 6 runs (163 atoms): 36 to 43 s each on one H100.", "HSE06 saddle search and single point, in our DFT code, 3 runs (163 atoms): 28 to 32 s each on one H100.", "r²SCAN relaxation and single point, in our DFT code, 3 runs (163 atoms): 169 to 261 s each on 8 vCPUs (AMD EPYC, AMD EPYC 9755).", "HSE06 relaxation and single point, in our DFT code, 3 runs (163 atoms): 20 to 24 s each on one H100.", "the whole cell's rough r²SCAN force constants, by finite differences, in our DFT code, 5 runs (163 atoms): 170 to 188 s each on one H100."]}